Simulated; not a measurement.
{"material": "Pm-3m YB₆(110) on I4/mmm Dy₂O₂Te(103)", "family": "metals on semiconductors and insulators", "design": {"substrate": "Dy2O2Te", "film": "YB6", "fit": 1}, "method": "One abrupt interface between two stoichiometric slabs in vacuum, at 0 K, with the film strained to the substrate. Indices are on the axes of each space group's standard setting. Each crystal was relaxed beforehand in r²SCAN+rVV10 in VASP. The learned potential PET-MAD ranked its faces and endings, and with D3 chose the arrangement, and but for magnetic metals and some other magnets set the film's thinning and inner displacements and each slab's far face, which DFT holds as they are. r²SCAN+rVV10 in our DFT code (PAW, 480 eV, dipole correction) relaxed up to 6 Å on each side of the interface, and the same atoms of each slab alone, for up to three pairs of endings. The values are those of the pair with the highest work of separation less the cost of its two cuts, which is the potential's less what the bare slabs gain in DFT. Band edges are those of the unstrained bulk crystals in HSE06, plus any spin–orbit shift from r²SCAN in VASP, lined up by the atoms' potentials in each slab's middle, and followed to the interface along any field there.", "check_against_measurements": {"summary": "The barriers were compared with published measurements on 249 pairs, whatever face was measured and with a pair's two barriers related by its measured gap, and were 0.45 eV off for electrons and 0.53 for holes (root mean square), with the largest misses on wide gaps. Their differences between two substrates under one metal beat predicting none, though for electrons only narrowly without the gaps of over 5 eV, but those between two metals on one substrate didn't: they were 0.44 eV off against 0.38, though 70% of those measured at 0.2 eV or more had the right sign. The works were compared with those of 62 pairs, mostly from liquid drops on ceramics or glass and then raised by 28% (the median by which the solid metals' calculated surface energies exceed their liquids' measured surface tensions), and were 0.76 J/m² too high on average, most of all on nitrides, SiC and diamond, and their differences were worse than predicting none (1.04 against 0.54 J/m²). The dipole is unchecked. Where two metals' barriers were calculated to differ by 0.65 eV or more, the measured difference was typically a third of that, so a ranking of metals is the calculation's, and may not hold in real contacts. The 25 electron barriers that were calculated at 0.6 eV or less, with 1.5 eV or more for holes, were 0.5 eV too low on average. About a fifth of the library was added after this comparison: most of its magnets, ordered alloys and semimetals, every crystal of over 24 atoms, and those with Pr, Nd or a noble gas. Eleven electron barriers with those metals, seven of them Cr's, were then 0.77 eV off, or 0.43 without Cr on BN, which was 2.2 eV too low. Three more were stopped unfinished.", "properties": {"electron barrier": {"bar": "missed, with an error in a change of substrate of 0.63 eV, against a bar of 0.40 and 1.31 for predicting no change", "least_change_taken_as_resolved": "0.65 eV"}, "hole barrier": {"bar": "missed, with an error in a change of substrate of 0.80 eV, against a bar of 0.40 and 1.71 for predicting no change", "least_change_taken_as_resolved": "0.8 eV"}}, "failed": {"a barrier's change between two metals on one substrate": "an error of 0.44 eV, against a bar of 0.40 and 0.38 for predicting no change", "work of separation": "an error in a change of 1.04 J/m², against a bar of 0.45 and 0.54 for predicting no change"}}, "known_limit": "Against measurements of liquid metals on crystals with a gap, this method's works of separation did worse than predicting no change. They are those of ideal, clean faces, and can be many times the measured ones, above all on diamond, SiC and nitrides. Where our DFT code holds a lanthanide's 4f shell in the core, it uses pslibrary's PAW files with an added f projector. That projector was set by agreement with VASP, so a repeat in VASP isn't wholly independent.", "warnings": ["The 4f electrons of Dy are held in the core, as for a trivalent atom, by pslibrary's PAW files with an added f projector that was set by agreement with VASP.", "Nothing tests how far the two crystals would react in time, or whether this interface could be grown. Other faces, endings or oxygen contents can give very different values."], "substrate": {"formula": "Dy2O2Te", "space_group": "I4/mmm", "lattice_lengths_A": [3.899, 3.899, 12.369], "face": "(103)", "cells_in_the_ending": 1, "outer_planes_before_relaxing": "O, Dy₂Te at 0.7 Å, O at 1.4 Å, O at 2.8 Å", "on_the_relaxed_bare_face": "each element's outermost atom lies at a depth of 0.0 Å for O, 0.6 Å for Te and 0.7 Å for Dy", "hse06_gap_eV": 1.67, "r2scan_rvv10_gap_without_spin_orbit_coupling_eV": 1.45, "spin_orbit_coupling_included": true, "bare_ionisation_energy_eV": 4.56, "bare_electron_affinity_eV": 2.89}, "film": {"formula": "YB6", "space_group": "Pm-3m", "lattice_lengths_A": [4.086, 4.086, 4.086], "face": "(110)", "cells_in_the_ending": 1, "outer_planes_before_relaxing": "B₂, B₂ at 1.1 Å, YB₂ at 2.0 Å, B₂ at 2.9 Å", "on_the_relaxed_bare_face": "each element's outermost atom lies at a depth of 0.0 Å for B and 1.5 Å for Y", "note": "The lattice lengths are the unstrained crystal's, and the bare levels the strained film's.", "bare_work_function_eV": 5.46}, "fit": "4 cells of YB₆(110) on 3 of Dy₂O₂Te(103), with [1-1-2] along [3-3-1], in 99.5 Å² and 232 atoms; the film is strained by +4.2% and +1.2% in the plane and −1.2% along its normal", "values": {"electron_barrier_eV": 0.26, "hole_barrier_eV": 1.4, "work_of_separation_J_per_m2": 1.4, "shortest_distance_across_A": 1.47, "interface_dipole_eV": 2.31}, "standard_errors": {}, "definitions": {"electron_barrier_eV": "The substrate's conduction edge less the Fermi level.", "hole_barrier_eV": "The Fermi level less the substrate's valence edge.", "work_of_separation_J_per_m2": "The energy to part the interface into two relaxed slabs, with the film still strained.", "shortest_distance_across_A": "The shortest distance between an atom of the substrate and one of the film.", "interface_dipole_eV": "How far joining raises the film's levels against the substrate's, from where a common vacuum level puts them."}, "search": ["the learned potential PET-MAD, with D3's dispersion, relaxed 32 placings of 2 pairs of endings, and has a work of separation of 1.31 J/m² for this one", "Dy₂O₂Te ends, before relaxing and in one cell of its face, in O, Dy₂Te at 0.7 Å, O at 1.4 Å, O at 2.8 Å", "YB₆ ends, before relaxing and in one cell of its face, in B₂, B₂ at 1.1 Å, YB₂ at 2.0 Å, B₂ at 2.9 Å", "the potential has no spin, and was given Y in place of Dy"], "other_endings": ["in the same DFT with YB₆ ending in YB₂, B₂ at 0.9 Å, B₂ at 2.0 Å, YB₂ at 2.9 Å, which ranks 0.07 J/m² behind: electron barrier 0.53 eV, hole barrier 1.14 eV, dipole +0.32 eV and work of separation 1.34 J/m², with a bare work function of 3.74 eV for YB₆ and B–O nearest across (its joined cell's furthest atom, of Dy, moved 0.64 Å)"], "bonding": "shortest distance across 1.47 Å (B–O, the film's atom first); contacts within 1.17 times their covalent radii and 0.7 Å of both atoms' shortest: B–O 3.0 per nm² at 1.47–1.54 Å, B–Te 3.0 per nm² at 2.35–2.47 Å, B–Dy 8.0 per nm² at 2.47–3.13 Å", "structure": {"cell_A": [[-5.848, -8.511, 0.0], [5.848, -8.511, 0.0], [0.0, 0.0, 46.08]], "symbols": "O Dy Te Dy O O Dy Te Dy O O Dy Te Dy O O Dy Te Dy O O Dy Te Dy O O Dy Te Dy O O Dy Te Dy O O Dy Te Dy O O Dy Te Dy O O Dy Te Dy O O Dy Te Dy O O Dy Te Dy O O Dy Te Dy O O Dy Te Dy O O Dy Te Dy O O Dy Te Dy O O Dy Te Dy O O Dy Te Dy O O Dy Te Dy O O Dy Te Dy O O Dy Te Dy O O Dy Te Dy O O Dy Te Dy O O Dy Te Dy O Y B B B B B B Y B B B B B B Y B B B B B B Y B B B B B B Y B B B B B B Y B B B B B B Y B B B B B B Y B B B B B B Y B B B B B B Y B B B B B B Y B B B B B B Y B B B B B B Y B B B B B B Y B B B B B B Y B B B B B B Y B B B B B B", "substrate_atoms": 120, "positions_from_the_learned_potential_A": [[0.0, -1.94, 6.69], [-0.0, -4.04, 7.47], [-1.96, -6.76, 7.35], [3.9, -9.66, 7.41], [-1.95, -3.22, 8.13], [0.0, -4.51, 9.59], [-0.0, -6.68, 10.15], [0.0, -0.94, 10.19], [-1.95, -3.74, 10.34], [-1.95, -5.88, 10.94], [0.0, -7.22, 12.35], [3.9, -9.34, 13.02], [0.0, -3.63, 13.05], [-1.95, -6.43, 13.09], [0.0, -0.04, 13.76], [3.9, -9.9, 15.18], [-1.95, -3.51, 15.85], [0.0, -6.31, 15.89], [-0.0, -0.59, 15.92], [0.0, -2.72, 16.6], [-1.95, -4.06, 18.01], [-1.95, -6.19, 18.68], [3.9, -8.99, 18.72], [-0.0, -3.27, 18.76], [0.0, -5.4, 19.43], [-1.95, -6.74, 20.84], [0.0, -0.36, 21.51], [-1.95, -3.15, 21.55], [-0.0, -5.95, 21.59], [0.0, -8.08, 22.26], [-0.0, -0.94, 23.68], [0.03, -3.05, 24.36], [-1.95, -5.85, 24.51], [3.9, -8.67, 24.41], [3.91, -10.81, 25.1], [0.07, -3.63, 26.67], [0.11, -5.7, 27.36], [-2.01, -8.37, 27.19], [3.88, -11.33, 27.21], [-2.07, -5.01, 27.85], [-1.95, -10.45, 6.69], [-1.95, -12.55, 7.47], [1.94, -6.76, 7.35], [-3.9, -9.66, 7.41], [1.95, -3.22, 8.13], [-1.95, -13.02, 9.59], [3.9, -6.68, 10.15], [-1.95, -9.45, 10.19], [1.95, -3.74, 10.34], [1.95, -5.88, 10.94], [3.9, -7.22, 12.35], [-3.9, -9.34, 13.02], [-1.95, -12.14, 13.05], [1.95, -6.43, 13.09], [-1.95, -8.56, 13.76], [-3.9, -9.9, 15.18], [1.95, -3.51, 15.85], [3.9, -6.31, 15.89], [-1.95, -9.11, 15.92], [-1.95, -11.23, 16.6], [1.95, -4.06, 18.01], [1.95, -6.19, 18.68], [-3.9, -8.99, 18.72], [-1.95, -11.78, 18.76], [-1.95, -13.91, 19.43], [1.95, -6.74, 20.84], [-1.95, -8.87, 21.51], [1.95, -3.15, 21.55], [3.9, -5.95, 21.59], [3.9, -8.08, 22.26], [-1.95, -9.39, 23.69], [-1.95, -11.5, 24.28], [1.9, -5.85, 24.4], [-3.91, -8.62, 24.41], [-3.91, -10.75, 25.11], [-1.94, -12.02, 26.42], [3.93, -5.76, 26.73], [2.09, -8.46, 27.3], [-3.81, -11.22, 27.29], [2.26, -4.93, 27.93], [1.95, -10.45, 6.69], [1.95, -12.55, 7.47], [-0.01, -15.27, 7.35], [-0.0, -9.66, 7.41], [-0.0, -11.73, 8.13], [1.95, -13.02, 9.59], [-3.9, -6.68, 10.15], [1.95, -9.45, 10.19], [-0.0, -12.26, 10.34], [-0.0, -14.39, 10.94], [-3.9, -7.22, 12.35], [0.0, -9.34, 13.02], [1.95, -12.14, 13.05], [-0.0, -14.94, 13.09], [1.95, -8.56, 13.76], [0.0, -9.9, 15.18], [0.0, -12.02, 15.85], [-3.9, -6.31, 15.89], [1.95, -9.11, 15.92], [1.95, -11.23, 16.6], [0.0, -12.57, 18.01], [0.0, -14.7, 18.68], [0.0, -8.99, 18.72], [1.95, -11.78, 18.76], [1.95, -13.91, 19.43], [0.0, -15.25, 20.84], [1.95, -8.87, 21.51], [0.0, -11.67, 21.55], [-3.9, -5.95, 21.59], [-3.9, -8.08, 22.26], [1.95, -9.43, 23.69], [1.93, -11.55, 24.34], [0.04, -14.35, 24.34], [0.01, -8.6, 24.41], [0.0, -10.72, 25.09], [1.87, -12.09, 26.57], [1.83, -14.24, 27.16], [-0.01, -16.94, 27.17], [-0.07, -11.19, 27.24], [-0.15, -13.42, 27.79], [1.42, -7.58, 39.18], [-1.68, -4.07, 39.39], [-1.68, -6.77, 39.35], [-0.79, -5.41, 38.91], [-2.59, -5.41, 38.94], [0.37, -5.45, 37.7], [-3.71, -5.45, 37.68], [-1.63, -7.9, 36.73], [1.25, -4.18, 36.75], [1.25, -6.73, 36.77], [-3.72, -5.48, 35.94], [0.37, -5.48, 35.94], [-2.54, -5.53, 34.81], [-0.8, -5.54, 34.81], [1.24, -7.94, 33.85], [-1.68, -4.26, 33.93], [-1.69, -6.82, 33.95], [-0.8, -5.56, 33.08], [-2.56, -5.56, 33.06], [0.4, -5.6, 31.96], [-3.76, -5.59, 31.9], [-1.94, -7.82, 31.14], [1.31, -4.31, 31.14], [1.38, -6.87, 31.18], [2.02, -14.03, 30.11], [0.58, -5.64, 30.23], [-2.33, -5.34, 29.3], [-0.91, -5.56, 29.86], [1.42, -3.32, 39.18], [4.17, -8.32, 39.39], [-1.68, -2.52, 39.35], [-0.79, -1.15, 38.91], [3.26, -9.67, 38.94], [0.37, -1.19, 37.7], [2.13, -9.71, 37.68], [-1.63, -3.64, 36.73], [-4.6, -8.44, 36.75], [1.25, -2.48, 36.77], [2.13, -9.73, 35.94], [0.37, -1.23, 35.94], [3.31, -9.79, 34.81], [-0.8, -1.28, 34.81], [1.3, -3.67, 33.89], [4.18, -8.51, 33.93], [-1.67, -2.56, 33.97], [-0.79, -1.3, 33.08], [3.31, -9.81, 33.1], [0.35, -1.33, 31.9], [2.15, -9.86, 31.97], [-1.77, -3.34, 31.33], [-4.65, -8.55, 31.01], [1.23, -2.6, 31.03], [2.2, -9.83, 30.23], [0.29, -1.31, 30.14], [3.33, -9.45, 29.09], [4.92, -9.45, 29.04], [-4.43, -7.58, 39.18], [-1.68, -12.58, 39.39], [4.17, -6.77, 39.35], [-0.79, -13.92, 38.91], [3.26, -5.41, 38.94], [0.37, -13.96, 37.7], [2.13, -5.45, 37.68], [4.21, -7.9, 36.73], [1.25, -12.69, 36.75], [-4.6, -6.73, 36.77], [2.13, -5.48, 35.94], [0.37, -13.99, 35.94], [3.31, -5.53, 34.81], [-0.8, -14.05, 34.81], [-4.65, -7.96, 33.86], [-1.66, -12.77, 33.96], [4.18, -6.82, 33.97], [-0.79, -14.07, 33.1], [3.32, -5.54, 33.13], [0.35, -14.09, 31.95], [2.16, -5.56, 32.04], [4.17, -7.73, 31.1], [1.21, -12.8, 31.08], [-4.66, -6.84, 31.02], [2.27, -5.58, 30.35], [0.23, -14.04, 30.23], [3.24, -5.22, 29.07], [-0.93, -13.71, 29.02], [1.42, -11.83, 39.18], [-1.68, -8.32, 39.39], [-1.68, -11.03, 39.35], [-0.79, -9.67, 38.91], [-2.59, -9.67, 38.94], [0.37, -9.7, 37.7], [-3.71, -9.71, 37.68], [-1.63, -12.16, 36.73], [1.25, -8.44, 36.75], [1.25, -10.99, 36.77], [-3.72, -9.73, 35.94], [0.37, -9.74, 35.94], [-2.54, -9.79, 34.81], [-0.8, -9.79, 34.81], [1.21, -12.2, 33.87], [-1.68, -8.52, 33.91], [-1.68, -11.08, 33.96], [-0.8, -9.82, 33.07], [-2.57, -9.83, 33.05], [0.41, -9.85, 31.96], [-3.75, -9.84, 31.88], [-1.75, -12.11, 31.23], [1.32, -8.57, 31.13], [1.29, -11.11, 31.1], [-3.81, -9.81, 30.09], [0.48, -9.81, 30.2], [-2.41, -9.7, 29.16], [-0.93, -9.8, 29.49]], "relaxed_positions_A": [[0.0, -1.94, 6.69], [-0.0, -4.04, 7.47], [-1.96, -6.76, 7.35], [3.9, -9.66, 7.41], [-1.95, -3.22, 8.13], [0.0, -4.51, 9.59], [-0.0, -6.68, 10.15], [0.0, -0.94, 10.19], [-1.95, -3.74, 10.34], [-1.95, -5.88, 10.94], [0.0, -7.22, 12.35], [3.9, -9.34, 13.02], [0.0, -3.63, 13.05], [-1.95, -6.43, 13.09], [0.0, -0.04, 13.76], [3.9, -9.9, 15.18], [-1.95, -3.51, 15.85], [0.0, -6.31, 15.89], [0.0, -0.59, 15.92], [0.0, -2.72, 16.6], [-1.95, -4.06, 18.01], [-1.95, -6.19, 18.68], [3.9, -8.99, 18.72], [0.0, -3.27, 18.76], [0.0, -5.4, 19.43], [-1.95, -6.74, 20.84], [0.0, -0.36, 21.51], [-1.95, -3.15, 21.55], [0.0, -5.95, 21.59], [0.0, -8.08, 22.26], [-0.02, -0.97, 23.66], [0.0, -3.09, 24.42], [-1.94, -5.82, 24.37], [3.89, -8.7, 24.42], [3.88, -10.83, 25.09], [0.03, -3.65, 26.71], [0.02, -5.74, 27.54], [-2.14, -8.35, 27.06], [3.84, -11.35, 27.22], [-2.18, -5.03, 27.66], [-1.95, -10.45, 6.69], [-1.95, -12.55, 7.47], [1.94, -6.76, 7.35], [-3.9, -9.66, 7.41], [1.95, -3.22, 8.13], [-1.95, -13.02, 9.59], [3.9, -6.68, 10.15], [-1.95, -9.45, 10.19], [1.95, -3.74, 10.34], [1.95, -5.88, 10.94], [3.9, -7.22, 12.35], [-3.9, -9.34, 13.02], [-1.95, -12.14, 13.05], [1.95, -6.43, 13.09], [-1.95, -8.56, 13.76], [-3.9, -9.9, 15.18], [1.95, -3.51, 15.85], [3.9, -6.31, 15.89], [-1.95, -9.11, 15.92], [-1.95, -11.23, 16.6], [1.95, -4.06, 18.01], [1.95, -6.19, 18.68], [-3.9, -8.99, 18.72], [-1.95, -11.78, 18.76], [-1.95, -13.91, 19.43], [1.95, -6.74, 20.84], [-1.95, -8.87, 21.51], [1.95, -3.15, 21.55], [3.9, -5.95, 21.59], [3.9, -8.08, 22.26], [-1.97, -9.41, 23.66], [-1.98, -11.52, 24.31], [1.92, -5.85, 24.36], [-3.92, -8.67, 24.41], [-3.93, -10.78, 25.12], [-1.98, -12.04, 26.44], [3.88, -5.78, 26.79], [2.06, -8.51, 27.27], [-3.84, -11.26, 27.32], [2.23, -4.93, 27.99], [1.95, -10.45, 6.69], [1.95, -12.55, 7.47], [-0.01, -15.27, 7.35], [-0.0, -9.66, 7.41], [-0.0, -11.73, 8.13], [1.95, -13.02, 9.59], [-3.9, -6.68, 10.15], [1.95, -9.45, 10.19], [-0.0, -12.26, 10.34], [0.0, -14.39, 10.94], [-3.9, -7.22, 12.35], [0.0, -9.34, 13.02], [1.95, -12.14, 13.05], [0.0, -14.94, 13.09], [1.95, -8.56, 13.76], [0.0, -9.9, 15.18], [0.0, -12.02, 15.85], [-3.9, -6.31, 15.89], [1.95, -9.11, 15.92], [1.95, -11.23, 16.6], [0.0, -12.57, 18.01], [0.0, -14.7, 18.68], [0.0, -8.99, 18.72], [1.95, -11.78, 18.76], [1.95, -13.91, 19.43], [0.0, -15.25, 20.84], [1.95, -8.87, 21.51], [0.0, -11.67, 21.55], [-3.9, -5.95, 21.59], [-3.9, -8.08, 22.26], [1.93, -9.43, 23.68], [1.88, -11.54, 24.36], [0.03, -14.36, 24.34], [-0.03, -8.6, 24.43], [-0.05, -10.71, 25.09], [1.81, -12.06, 26.56], [1.73, -14.25, 27.07], [-0.06, -16.99, 27.12], [-0.12, -11.19, 27.28], [-0.17, -13.43, 27.81], [1.52, -7.6, 39.26], [-1.58, -4.09, 39.47], [-1.59, -6.79, 39.43], [-0.7, -5.43, 38.99], [-2.5, -5.43, 39.01], [0.46, -5.47, 37.78], [-3.62, -5.47, 37.76], [-1.54, -7.92, 36.81], [1.35, -4.21, 36.82], [1.34, -6.76, 36.85], [-3.62, -5.5, 36.02], [0.47, -5.5, 36.02], [-2.45, -5.55, 34.89], [-0.71, -5.56, 34.89], [1.39, -7.5, 34.04], [-1.59, -4.3, 34.0], [-1.59, -6.84, 34.02], [-0.69, -5.58, 33.19], [-2.45, -5.59, 33.09], [0.57, -5.56, 32.16], [-3.63, -5.6, 31.87], [-1.43, -7.83, 31.15], [1.35, -4.29, 31.23], [1.39, -6.84, 31.24], [2.08, -14.04, 30.06], [0.5, -5.59, 30.42], [-2.32, -5.37, 29.09], [-0.96, -5.6, 29.81], [1.52, -3.35, 39.26], [4.26, -8.35, 39.47], [-1.59, -2.54, 39.43], [-0.7, -1.18, 38.99], [3.35, -9.69, 39.01], [0.46, -1.22, 37.78], [2.23, -9.73, 37.76], [-1.54, -3.67, 36.81], [-4.5, -8.46, 36.82], [1.34, -2.5, 36.85], [2.22, -9.76, 36.02], [0.47, -1.25, 36.02], [3.4, -9.81, 34.89], [-0.71, -1.31, 34.89], [1.34, -3.24, 34.04], [4.28, -8.54, 34.0], [-1.57, -2.58, 34.02], [-0.68, -1.31, 33.14], [3.42, -9.81, 33.15], [0.45, -1.3, 31.94], [2.26, -9.84, 32.02], [-1.47, -3.65, 31.3], [-4.56, -8.54, 31.03], [1.32, -2.57, 31.07], [2.24, -9.79, 30.29], [0.36, -1.29, 30.17], [3.37, -9.48, 29.13], [4.96, -9.49, 29.07], [-4.33, -7.6, 39.26], [-1.58, -12.6, 39.47], [4.26, -6.79, 39.43], [-0.7, -13.94, 38.99], [3.35, -5.43, 39.01], [0.46, -13.98, 37.78], [2.23, -5.47, 37.76], [4.31, -7.92, 36.81], [1.35, -12.72, 36.82], [-4.5, -6.76, 36.85], [2.22, -5.5, 36.02], [0.47, -14.02, 36.02], [3.4, -5.55, 34.89], [-0.71, -14.07, 34.89], [-4.48, -7.46, 34.04], [-1.56, -12.8, 34.02], [4.29, -6.84, 34.03], [-0.66, -14.07, 33.17], [3.46, -5.56, 33.17], [0.48, -14.08, 31.98], [2.27, -5.54, 32.1], [4.12, -7.76, 31.14], [1.34, -12.8, 31.09], [-4.57, -6.82, 30.99], [2.27, -5.54, 30.41], [0.28, -14.0, 30.26], [3.24, -5.2, 29.12], [-0.94, -13.7, 29.06], [1.52, -11.86, 39.26], [-1.58, -8.35, 39.47], [-1.59, -11.05, 39.43], [-0.7, -9.69, 38.99], [-2.5, -9.69, 39.01], [0.46, -9.73, 37.78], [-3.62, -9.73, 37.76], [-1.54, -12.18, 36.81], [1.35, -8.46, 36.82], [1.34, -11.01, 36.85], [-3.62, -9.76, 36.02], [0.47, -9.76, 36.02], [-2.45, -9.81, 34.89], [-0.71, -9.82, 34.89], [1.34, -11.67, 34.05], [-1.58, -8.55, 33.99], [-1.59, -11.09, 34.02], [-0.7, -9.83, 33.16], [-2.46, -9.82, 33.1], [0.52, -9.85, 32.07], [-3.65, -9.8, 31.9], [-1.58, -11.99, 31.16], [1.35, -8.56, 31.2], [1.37, -11.1, 31.16], [-3.74, -9.79, 30.09], [0.48, -9.85, 30.3], [-2.37, -9.63, 29.11], [-0.91, -9.86, 29.53]], "largest_force_eV_per_A": 0.068}, "run_times": ["structure search with the learned potential PET-MAD and D3 (232 atoms): 847 s on 16 vCPUs (AMD EPYC).", "r²SCAN+rVV10 potentials and edges of a bulk crystal in our DFT code (5 atoms): 16 s on 16 vCPUs (AMD EPYC).", "HSE06 band edges of a bulk crystal in our DFT code (5 atoms): 61 s on 16 vCPUs (AMD EPYC).", "r²SCAN+rVV10 relaxation of a slab in our DFT code, 5 runs (112 to 232 atoms): 93 to 1,474 s each on 16 vCPUs (AMD EPYC, Intel Xeon).", "r²SCAN+rVV10 single point of a slab in our DFT code, 2 runs (232 atoms): 279 to 353 s each on 60 vCPUs (AMD EPYC, Intel Xeon).", "r²SCAN+rVV10 single point of a slab in our DFT code, 3 runs (112 to 120 atoms): 60 to 166 s each on 16 vCPUs (Intel Xeon)."]}